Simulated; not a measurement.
{"series": "Core-level shifts of the host's atoms around a guest on a site of W next to an interstitial H in bulk 2H-WS₂", "what_changes": "the guest and the charge, and with them at times the shape or the kind of site", "about": "These values are gathered from the members' own records, and the series may have further members that aren't given here. A pair of members is compared in the methods that have both. The methods disagree on it if two put it in opposite orders, each by more than any stated margin, and it's otherwise too close to tell if one is within that margin. Signs are counted likewise. A percentage is null where the mean size is within the margin. Agreement between methods doesn't show that they're right.", "quantities": [{"quantity": "the S 2p shift of any S that is bonded to H, or else of the defect's own S, or else of the one whose bonds it changes most, or if our count of bonds finds none, of the one within 5.5 Å that has the largest initial-state shift, against its own site in the perfect crystal (or, if it's on none, the mean of the sites), in eV", "methods_and_checks": ["Each is a ΔSCF shift in VASP, with a whole core hole, on r²SCAN's structure in a cell of 120 sites, and is positive for a higher binding energy. A small v is a vacancy. This method missed its lab check: r²SCAN's shifts of hosts' atoms were a mean 56% off those measured for the same bonds at surfaces, at interfaces and in films, mostly too large at charged defects and too small at neutral ones, and its shifts of guests were 89% off. That of Si–H in silicon had the wrong sign, and no metal's line was checked. In our tests on a few gas molecules, the frozen core of this PAW file for S made S 2p shifts about 6% larger than all-electron ΔSCF's in PySCF."], "members": [{"member": "Mo_W–H_i(+1)", "note": "The S is on or near a site of its own, 2.4 Å from the nearest part of the defect, and has 2 W at 2.39 to 2.40 Å and 1 Mo at 2.40 Å.", "r²SCAN": 0.45, "HSE06": 0.46, "PBEsol": 0.43}, {"member": "Mo_W–H_i(-1)", "note": "The S is on or near a site of its own, 1.4 Å from the nearest part of the defect, and has 1 H at 1.45 Å, 2 W at 2.42 to 2.43 Å and 1 Mo at 2.73 Å.", "r²SCAN": -0.14, "HSE06": -0.15, "PBEsol": -0.18}, {"member": "Nb_W–H_i(0)", "note": "The S is on or near a site of its own, 2.4 Å from the nearest part of the defect, and has 2 W at 2.41 Å and 1 Nb at 2.43 Å.", "r²SCAN": -0.28, "HSE06": -0.29, "PBEsol": -0.27}, {"member": "Ta_W–H_i(0)", "note": "The S is on or near a site of its own, 2.4 Å from the nearest part of the defect, and has 2 W at 2.41 Å and 1 Ta at 2.42 Å.", "r²SCAN": -0.25, "HSE06": -0.26, "PBEsol": -0.24}], "agreement": {"margin": 0.1, "all methods": {"on_each_member's_sign": {"agree": 4, "disagree": 0}, "on_each_pair's_order": {"agree": 3, "disagree": 0, "too_close_to_tell": 3}}, "HSE06 against r²SCAN": {"on_each_member's_sign": {"agree": 4, "disagree": 0}, "on_each_pair's_order": {"agree": 5, "disagree": 0, "too_close_to_tell": 1}, "mean_difference": -0.005, "mean_absolute_difference_as_percent_of_the_mean_size": 3.6, "mean_absolute_difference_in_changes_between_members_as_percent_of_their_mean_size": 2.6}, "PBEsol against r²SCAN": {"on_each_member's_sign": {"agree": 4, "disagree": 0}, "on_each_pair's_order": {"agree": 3, "disagree": 0, "too_close_to_tell": 3}, "mean_difference": -0.01, "mean_absolute_difference_as_percent_of_the_mean_size": 7.1, "mean_absolute_difference_in_changes_between_members_as_percent_of_their_mean_size": 7.8}}}, {"quantity": "the W 4f shift of the defect's own W, or else of the one whose bonds it changes most, or if our count of bonds finds none, of the one within 5.5 Å that has the largest initial-state shift, against its own site in the perfect crystal (or, if it's on none, the mean of the sites), in eV", "methods_and_checks": ["Each is a ΔSCF shift in VASP, with a whole core hole, on r²SCAN's structure in a cell of 120 sites, and is positive for a higher binding energy. A small v is a vacancy. This method missed its lab check: r²SCAN's shifts of hosts' atoms were a mean 56% off those measured for the same bonds at surfaces, at interfaces and in films, mostly too large at charged defects and too small at neutral ones, and its shifts of guests were 89% off. That of Si–H in silicon had the wrong sign, and no metal's line was checked."], "members": [{"member": "Mo_W–H_i(+1)", "note": "The W is on or near a site of its own, 1.9 Å from the nearest part of the defect, and has 1 H at 1.85 Å and 6 S at 2.39 to 2.44 Å.", "r²SCAN": 0.85, "HSE06": 0.87, "PBEsol": 0.8}, {"member": "Nb_W–H_i(0)", "note": "The W is on or near a site of its own, 1.8 Å from the nearest part of the defect, and has 1 H at 1.84 Å and 6 S at 2.39 to 2.44 Å.", "r²SCAN": 0.36, "HSE06": 0.37, "PBEsol": 0.32}, {"member": "Ta_W–H_i(0)", "note": "The W is on or near a site of its own, 1.8 Å from the nearest part of the defect, and has 1 H at 1.83 Å and 6 S at 2.39 to 2.44 Å.", "r²SCAN": 0.36, "HSE06": 0.37, "PBEsol": 0.32}], "agreement": {"margin": 0.1, "all methods": {"on_each_member's_sign": {"agree": 3, "disagree": 0}, "on_each_pair's_order": {"agree": 2, "disagree": 0, "too_close_to_tell": 1}}, "HSE06 against r²SCAN": {"on_each_member's_sign": {"agree": 3, "disagree": 0}, "on_each_pair's_order": {"agree": 2, "disagree": 0, "too_close_to_tell": 1}, "mean_difference": 0.0133, "mean_absolute_difference_as_percent_of_the_mean_size": 2.5, "mean_absolute_difference_in_changes_between_members_as_percent_of_their_mean_size": 2.0}, "PBEsol against r²SCAN": {"on_each_member's_sign": {"agree": 3, "disagree": 0}, "on_each_pair's_order": {"agree": 2, "disagree": 0, "too_close_to_tell": 1}, "mean_difference": -0.0433, "mean_absolute_difference_as_percent_of_the_mean_size": 8.3, "mean_absolute_difference_in_changes_between_members_as_percent_of_their_mean_size": 2.0}}}]}